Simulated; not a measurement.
{"what": "One Ar atom of 50 eV hits a rearranged form of bare β-Si₃N₄(0001), at 75° from the normal, as an ion from a plasma would", "aimed_at": "point 2 of an evenly scattered sequence, travelling at 36° from the x axis", "series": "Other records change one of the energy, the projectile, the angle, the aim and the surface.", "method": "Born–Oppenheimer dynamics on r²SCAN forces from plane-wave PAW DFT in VASP, at a cutoff of 400 eV, with the PAW files Si_GW, N_GW_new, H_GW and Ar_GW, the Γ point, Gaussian smearing of 0.08 eV and no dipole correction. Our script moved the atoms by velocity Verlet, with a varying time step. The slab was relaxed in r²SCAN, to forces of 0.02 eV/Å, and starts at rest, with no thermal or zero-point motion. The Ar arrives as a neutral atom with 50 eV far from the surface, and stands for an ion that has been neutralised on its way in. The atoms at the slab's back are on weak springs, with friction and a mass of at least 16 daltons, so that they take up the shock as a deep solid would. Atoms over 4.9 Å to the side of the first contact have a weaker friction, which takes up what would have spread sideways, unless the projectile has touched them or they're off their sites. Spin-polarised states are tried as atoms come loose. They're also tried every 70 steps while a bond is broken. If a trial's state is lower, and the atom or group that gains the moment is loose, that gets the difference back as motion, having been pulled back by too high a state. Otherwise the difference is lost. Whatever comes clear of the slab is taken out of the cell, and its energy is corrected for the rest of its way by calculating it and the slab apart. The run ends 60 fs after the last atom had 1 eV or was on its way out, or at a limit of time or steps. It goes on for up to 510 fs after the hardest collision while a halogen, or a projectile heavier than He, is driven in and most of the energy is potential, since it may then rebound. If a bond has changed, an atom other than H is over 2 Å from its place, or the slab has gained or lost an atom, it's then relaxed with its back held, which is a sudden quench.", "surface": "The slab was cut from the bulk crystal, with five atomic planes. Its lowest layers are held at the bulk's places, and their cut bonds are capped with H. Its top was annealed with the learned potential PET-MAD-S 1.6, and r²SCAN+rVV10 then chose among several forms. This is the cleaved face, whose threefold Si and twofold N atoms have states in the gap. The crystal's own narrow channels run straight through the slab, to its held back. All that, and any count in its name, describes the surface as it was first made. A further search with nothing added, on learned potentials and then in DFT, found a rearranged form, which is the start here. Its energy against the first, in eV a cell, is -1.51 in r²SCAN+rVV10, -1.93 in RPBE and -1.71 in rev-vdW-DF2. Back bonds broken: 3 Si–N. New ones: 9 Si–N. Pairs of tetrahedra that share an edge, which may be unusually reactive: 9, against 0 at first. A real surface needn't have this form. The cell is Si₄₅N₆₀H₁₈, over 150 Å², and 7.5 Å thick. Here only 60 atoms count as its back, and the rest are free.", "known_errors": "This is one trajectory, and no yield or mean. The first collision changes smoothly with the aim and the energy, but what leaves and what damage stays can change wholly with a shift of a few tenths of an Å, as a real surface's vibrations would bring. The surface is undamaged, where one under a plasma is soon disordered. The electrons stay in their ground state, so an ion's neutralisation energy and any heating of the electrons are left out. The usual cells' sizes and frictions were tested with the learned potential NEP89 and a ZBL repulsion, on 780 impacts of Ar at 25 to 75 eV on 13 surfaces, against cells of about 800 to 1,500 atoms, which for the amorphous ones were wider but no deeper. The projectile's fate was the same in 97%, and the energy that it kept differed by a mean 0.4% of the impact's. Where either cell lost an atom off its top, both lost as many in about 70%. The counts of broken bonds differed by 28% of their mean. This sort of impact hasn't been checked against measurements.", "depths": "Depths count down from the host's top, which is the highest atom of its own elements in the slab at rest, outside any loose molecule, and are negative above that. Bonds are judged by distance.", "first_atoms_near_the_line_of_flight_in_r²SCAN": [{"atom": "N", "depth_Å": 0.0, "off_the_line_by_Å": 0.98, "bonded_to": "2 Si", "its_shortest_bond_Å": 1.63, "Bader_charge_e": -2.14}, {"atom": "Si", "depth_Å": 0.61, "off_the_line_by_Å": 1.38, "bonded_to": "4 N", "its_shortest_bond_Å": 1.68, "Bader_charge_e": 3.01}, {"atom": "N", "depth_Å": 0.46, "off_the_line_by_Å": 0.87, "bonded_to": "3 Si", "its_shortest_bond_Å": 1.74, "Bader_charge_e": -2.22}, {"atom": "N", "depth_Å": 1.88, "off_the_line_by_Å": 1.8, "bonded_to": "3 Si", "its_shortest_bond_Å": 1.77, "Bader_charge_e": -2.28}], "outcome_in_r²SCAN": "The Ar is reflected, and keeps 37.64 eV (75.3% of its energy). Nothing else leaves within 203 fs. No bond is left broken or new.", "the_trajectory_in_r²SCAN": {"fs": 203, "steps": 173, "the_projectile's_greatest_depth_Å": -1.32, "its_closest_approaches_Å": {"N": 1.63, "Si": 2.29}, "what_came_clear": [{"what": "Ar", "through": "the top", "clear_after_fs": 129, "kinetic_energy_far_away_eV": 37.64, "degrees_from_the_normal": 75, "turned_by_degrees": 31, "cost_of_the_rest_of_its_way_when_taken_out_eV": 0.02}], "greatest_kinetic_energy_of_one_of_the_slab's_atoms_eV": {"Si": {"in_the_trajectory": 1.48, "from_a_head-on_collision_of_two_free_atoms": 48.48}, "N": {"in_the_trajectory": 5.89, "from_a_head-on_collision_of_two_free_atoms": 38.44}}, "where_the_energy_is_at_the_end_eV": {"the_motion_of_all_that_left": 37.64, "the_motion_of_all_that_stayed": 3.87, "potential_energy": 4.31, "taken_up_by_friction": 4.24, "lost_by_the_total's_error": -0.06}, "some_steps": {"columns": ["fs", "the projectile's depth, Å", "its kinetic energy, eV", "its nearest atom, Å", "the slab's kinetic energy, eV", "the potential energy, eV"], "rows": [[0.8, -3.21, 50.0, "N 3.42", 0.0, 0.0], [5.0, -3.04, 49.99, "N 3.19", 0.0, 0.01], [9.2, -2.87, 49.97, "N 3.08", 0.0, 0.03], [13.4, -2.71, 49.97, "N 3.11", 0.0, 0.02], [17.6, -2.54, 49.97, "Si 3.19", 0.0, 0.02], [21.8, -2.38, 49.9, "N 2.95", 0.0, 0.08], [25.9, -2.21, 49.72, "N 2.69", 0.01, 0.26], [30.1, -2.06, 49.56, "N 2.59", 0.02, 0.4], [53.9, -1.32, 38.24, "N 1.63", 2.97, 8.76], [75.0, -1.67, 37.16, "N 2.36", 3.99, 8.8], [99.2, -2.45, 37.63, "N 3.12", 4.68, 7.21], [128.1, -3.46, 37.66, "N 3.92", 5.42, 5.65], [169.7, null, null, null, 3.96, 5.56]]}}, "the_hardest_collision": {"about": "The step with the greatest force on the projectile, before anything had left. Its potential energy counts from the slab at rest and the projectile far away, and is a single point in each method on r²SCAN's structures.", "fs": 53.9, "depth_Å": -1.32, "nearest_atom": "N", "distance_Å": 1.63, "r²SCAN_force_eV_per_Å": 19.2, "the_projectile's_kinetic_energy_eV": 38.24, "potential_energy_eV": {"r²SCAN": 8.75, "r²SCAN+rVV10": 8.63, "PBEsol": 8.06, "RPBE": 8.93, "HSE06": 8.75}, "the_methods'_spread": "0.87 eV, which is 2% of the impact's energy"}, "starting_structure": {"about": "36 atoms at and beneath the first contact, relaxed in r²SCAN. All places are in Cartesian Å, with x and y from the aim, and z from the host's top. The line of flight crosses x = y = 0 at z = 1.99.", "cell": [[-6.579, 11.395, 0.0], [-13.158, 0.0, 0.0], [0.0, 0.0, 21.5]], "r²SCAN_gap_on_these_k-points_eV": 3.24, "atoms": ["N 2.89 2.30 0.00", "N -0.61 -0.27 -0.46", "N 5.97 3.54 -0.46", "N 1.81 4.91 -0.53", "N 1.81 -2.68 -0.53", "Si 4.46 2.42 -0.61", "Si -2.12 -1.38 -0.61", "Si 1.73 3.22 -0.66", "N 5.57 1.09 -0.78", "N -1.01 4.89 -0.78", "N -1.01 -2.71 -0.78", "Si 0.46 -1.57 -0.90", "Si 0.47 6.03 -0.90", "N -2.11 2.03 -1.71", "N 4.47 -1.77 -1.71", "Si -1.20 3.55 -1.86", "Si 5.38 -0.25 -1.86", "N 0.47 2.95 -1.88", "Si 2.75 -2.10 -1.93", "Si 2.75 5.50 -1.93", "Si -1.15 0.55 -1.94", "N 1.66 -0.76 -1.99", "N 4.24 3.12 -2.19", "N -2.34 -0.67 -2.19", "N 4.79 0.47 -3.36", "Si 1.50 0.20 -3.39", "N -0.19 0.52 -3.40", "N 2.25 4.59 -3.40", "N 2.25 -3.00 -3.40", "N 2.29 1.73 -3.42", "Si 1.29 3.14 -3.44", "Si 3.97 2.03 -3.44", "N 2.03 -0.60 -4.86", "N 0.26 3.23 -4.86", "Si -1.10 0.45 -4.86", "N 4.46 2.84 -4.86"]}, "run_times": ["r²SCAN relaxation in VASP (123 atoms): 603 s on 32 vCPUs (Intel Xeon).", "single points of a free atom or molecule in VASP, in several spin states (r²SCAN) (1 atoms): 32 s on 16 vCPUs (AMD EPYC).", "a leg of a r²SCAN trajectory in VASP (124 atoms): 6,944 s on 32 vCPUs (AMD EPYC).", "single points in VASP (r²SCAN, r²SCAN+rVV10, PBEsol, RPBE), 2 runs (123 to 124 atoms): 212 to 284 s each on 32 vCPUs (AMD EPYC).", "single points of a free atom or molecule in VASP, in several spin states (r²SCAN, r²SCAN+rVV10, PBEsol, RPBE) (1 atoms): 54 s on 16 vCPUs (AMD EPYC).", "r²SCAN relaxation in VASP, after an impact (123 atoms): 1,156 s on 32 vCPUs (Intel Xeon).", "r²SCAN single point in VASP, with Bader's charges by critic2 (123 atoms): 191 s on 32 vCPUs (Intel Xeon).", "single points in VASP (r²SCAN, HSE06), 2 runs (123 to 124 atoms): 520 to 620 s each on 32 vCPUs (AMD EPYC, Intel Xeon).", "single points of a free atom or molecule in VASP, in several spin states (r²SCAN, HSE06) (1 atoms): 52 s on 16 vCPUs (AMD EPYC)."]}